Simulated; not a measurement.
{"formula": "CuInAl4Se8", "space_group": "C2", "property": "orbital make-up of the electronic states", "method": {"name": "r²SCAN, with Löwdin's projections of the states", "program": "our DFT code", "known_error": "In our tests on 61 crystals, our DFT code and VASP agreed within 0.05 eV on a centre and 1 point on a share nine times in ten, but another choice of orbitals often changes a share by 10 to 60% of itself, and typically moves a centre by 0.1 eV, or by 0.3 for an early metal's d and 0.7 for a metal's p."}, "notes": ["Our DFT code projects the states on free atoms' orbitals, made orthogonal by Löwdin's method, and our own script averages over energy, so counts and shares are approximate.", "A shell's centre is the mean energy of the middle 80% of its filled states, over all its element's atoms, and its marks are the means around their 10% and 90% points. Its count includes its share of the bonds, so a formally empty shell has one too.", "The shares of the highest filled and the lowest empty state are means over any states that are degenerate with them. Those within 0.3 eV can differ, since a flatter band nearby can outweigh that state.", "The rest of the states lies in shells that aren't named, such as most elements' outer s, or in no orbital, as between the atoms. Most metals' empty p shells aren't projected on, so their neighbours' counts and shares take in part of that weight.", "These states are calculated without spin–orbit coupling, which would split In 5p and Se 4p.", "The remaining notes are on the crystal's structure and ground state.", "r²SCAN puts Cu's and Ag's filled d levels too high, so such a compound's gap is typically 0.6 to 1.1 eV too narrow, and can close."], "values": {"filled_shells": {"Cu 3d": {"electrons_per_atom": 9.8, "centre_eV": -0.93, "lower_mark_eV": -2.6, "upper_mark_eV": -0.1}, "In 5s": {"electrons_per_atom": 1.0, "centre_eV": -6.76, "lower_mark_eV": -12.6, "upper_mark_eV": -4.4}, "In 5p": {"electrons_per_atom": 1.5, "centre_eV": null, "lower_mark_eV": null, "upper_mark_eV": -2.5}, "Al 3p": {"electrons_per_atom": 1.6, "centre_eV": null, "lower_mark_eV": null, "upper_mark_eV": -2.2}, "Se 4p": {"electrons_per_atom": 4.6, "centre_eV": -3.14, "lower_mark_eV": -5.7, "upper_mark_eV": -1.2}}, "shares_within_0.3_eV_of_the_valence_band_top_percent": {"Cu 3d": 56, "Se 4p": 37, "Al 3p": 3, "the rest": 4}, "shares_within_0.3_eV_of_the_conduction_band_bottom_percent": {"In 5s": 37, "Se 4p": 31, "Al 3p": 6, "In 5p": 1, "the rest": 25}, "shares_of_the_highest_filled_state_percent": {"Cu 3d": 51, "Se 4p": 44, "Al 3p": 1, "the rest": 4}, "shares_of_the_lowest_empty_state_percent": {"In 5s": 37, "Se 4p": 27, "Al 3p": 5, "the rest": 30}}, "structure": {"cell": {"a": 7.99, "b": 10.883, "c": 7.978, "beta": 90.19}, "sites": [["Cu", "2a", 0, 0, 0], ["In", "2b", 0, 0.5038, 0.5], ["Al", "2a", 0, 0.5122, 0], ["Al", "2b", 0, 0.9911, 0.5], ["Al", "4c", 0.2408, 0.7522, 0.2392], ["Se", "4c", 0.0049, 0.3655, 0.233], ["Se", "4c", 0.0053, 0.8722, 0.7486], ["Se", "4c", 0.2315, 0.139, 0.4965], ["Se", "4c", 0.2495, 0.6289, 0.9953]], "relaxed_in": "r²SCAN", "starting_structure": "a guess, made by putting other elements into another crystal's structure, and relaxing or resizing it with learned potentials"}, "ground_state": {"method": "r²SCAN", "program": "our DFT code", "energy_above_hull_meV_per_atom": 0, "magnetic_order": "none"}, "notes_on_the_results": {"notes": ["Part of In 5p lies far down, among the s bands, which pull its lower mark down to −13.7 eV, and can pull its centre too, which comes out at −5.88 eV, so neither is given as a value.", "Part of Al 3p lies far down, among the s bands, which pull its lower mark down to −13.5 eV, and can pull its centre too, which comes out at −6.28 eV, so neither is given as a value.", "Energies are from the valence-band top, and states are counted down to −12 eV, or −17 for In 5s, In 5p, Al 3p and Se 4p. A shell may have gaps between its marks, so its centre is a mean and needn't be a level. Weight in a distant band can pull a mark far out, and the centre too."]}, "run_times": {"this_property": ["Our DFT code, r²SCAN single point with density of states (14 atoms, 100 k-points, 567-point k-mesh for the density of states): 81 s on 16 vCPUs (AMD EPYC)."]}}